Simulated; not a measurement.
{"series": "The size of Y on a site of Al in crystals with a gap, at the charge 0", "what_changes": "the host", "about": "These values are gathered from the members' own records, and the series may have further members that aren't given here. A pair of members is compared in the methods that have both. The methods disagree on it if two put it in opposite orders, each by more than any stated margin, and it's otherwise too close to tell if one is within that margin. Signs are counted likewise. A percentage is null where the mean size is within the margin. Agreement between methods doesn't show that they're right.", "quantities": [{"quantity": "the relaxation volume, in Å³", "methods_and_checks": ["Plane-wave PAW DFT, from supercells' stresses, with each method on its own lattice. Against measurements, and as a share of their mean size, HSE06 missed the volumes of 12 dopants in Si, Ge, GaAs and diamond by 20% on average, the pressure shifts of 16 levels in Si, Ge, GaAs and InP by 19%, and the traceless dipoles of 6 defects in Si and diamond by 26%, with every clear sign right. Most of those levels' shifts are largely the band's own. No other host was checked, and so no oxide or nitride."], "members": [{"member": "wurtzite AlN", "HSE06": 12.5, "DD-r²SCAN": 12.6, "r²SCAN": 12.7, "HSEsol": 12.1}, {"member": "α-Al2O3", "HSE06": 13.1, "DD-r²SCAN": 13.0, "r²SCAN": 13.2, "HSEsol": 12.6}], "agreement": {"margin": 0.7, "all methods": {"on_each_member's_sign": {"agree": 2, "disagree": 0}, "on_each_pair's_order": {"agree": 0, "disagree": 0, "too_close_to_tell": 1}}, "DD-r²SCAN against HSE06": {"on_each_member's_sign": {"agree": 2, "disagree": 0}, "on_each_pair's_order": {"agree": 0, "disagree": 0, "too_close_to_tell": 1}, "mean_difference": 0.0, "mean_absolute_difference_as_percent_of_the_mean_size": 0.8, "mean_absolute_difference_in_changes_between_members_as_percent_of_their_mean_size": null}, "r²SCAN against HSE06": {"on_each_member's_sign": {"agree": 2, "disagree": 0}, "on_each_pair's_order": {"agree": 0, "disagree": 0, "too_close_to_tell": 1}, "mean_difference": 0.15, "mean_absolute_difference_as_percent_of_the_mean_size": 1.2, "mean_absolute_difference_in_changes_between_members_as_percent_of_their_mean_size": null}, "HSEsol against HSE06": {"on_each_member's_sign": {"agree": 2, "disagree": 0}, "on_each_pair's_order": {"agree": 0, "disagree": 0, "too_close_to_tell": 1}, "mean_difference": -0.45, "mean_absolute_difference_as_percent_of_the_mean_size": 3.5, "mean_absolute_difference_in_changes_between_members_as_percent_of_their_mean_size": null}}}]}